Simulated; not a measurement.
{"material": "F-43m CdS(111)A on I222 Ag₂BaSnSe₄(010)", "family": "junctions of semiconductors and insulators", "design": {"substrate": "Ag2BaSnSe4", "film": "CdS F-43m", "fit": 1}, "method": "One abrupt interface between two stoichiometric slabs in vacuum, at 0 K, with the film strained to the substrate. Indices are on the axes of each space group's standard setting. Each crystal was relaxed beforehand in r²SCAN+rVV10 in VASP. The learned potential PET-MAD ranked its faces and endings, and with D3 chose the arrangement, and but for magnetic metals and some other magnets set the film's thinning and inner displacements and each slab's far face, which DFT holds as they are. r²SCAN+rVV10 in our DFT code (PAW, 480 eV, dipole correction) relaxed up to 6 Å on each side of the interface, and the same atoms of each slab alone, for up to three pairs of endings. The values are those of the pair with the highest work of separation less the cost of its two cuts, which is the potential's less what the bare slabs gain in DFT. Band edges are those of the unstrained bulk crystals in HSE06, plus any spin–orbit shift from r²SCAN in VASP, lined up by the atoms' potentials in each slab's middle, and followed to the interface along any field there.", "check_against_measurements": {"summary": "The valence offsets were compared with published measurements on 103 pairs, whatever face was measured, and the conduction offsets on 40, many of them derived from measured gaps. They were 0.91 and 0.93 eV off (root mean square). Half of the valence offsets were within 0.38 eV, but 19 missed by over 1 eV, and the worst by 3.9 eV. Sorted afterwards, those with a face that is said to be made neutral by a partly filled plane, or with a warning of a field, did no better than predicting no change, and those with a gap of over 6 eV were about 1.2 eV off. The work and the dipole are unchecked. About a fifth of the library was added after this comparison: most of its magnets, ordered alloys and semimetals, every crystal of over 24 atoms, and those with Pr, Nd or a noble gas.", "properties": {"valence offset": {"bar": "missed, with a mean error in a change of 0.92 eV, against a bar of 0.35 and 1.76 for predicting no change", "least_change_taken_as_resolved": "0.95 eV"}, "conduction offset": {"bar": "missed, with a mean error in a change of 0.70 eV, against a bar of 0.35 and 1.42 for predicting no change", "least_change_taken_as_resolved": "0.95 eV"}}}, "known_limit": "Our DFT code often warns that a k-mesh, which is shifted off Γ, lacks the crystal's symmetry. For 107 bulk crystals with that warning, the HSE06 gaps were within 0.1 eV of VASP's. Its effect on the slabs is untested.", "warnings": ["Nothing tests how far the two crystals would react in time, or whether this interface could be grown. Other faces, endings or oxygen contents can give very different values."], "caution": "Some of these results are doubtful; see the notes after them.", "substrate": {"formula": "Ag2BaSnSe4", "space_group": "I222", "lattice_lengths_A": [7.139, 7.479, 8.349], "face": "(010)", "cells_in_the_ending": 1, "outer_planes_before_relaxing": "Se₂, Ag₂BaSn at 1.5 Å, Se₂ at 3.0 Å", "on_the_relaxed_bare_face": "each element's outermost atom lies at a depth of 0.0 Å for Se, 1.4 Å for Sn, 1.6 Å for Ag and 1.7 Å for Ba", "hse06_gap_eV": 0.87, "r2scan_rvv10_gap_without_spin_orbit_coupling_eV": 0.39, "spin_orbit_coupling_included": true, "bare_ionisation_energy_eV": 5.06, "bare_electron_affinity_eV": 4.19}, "film": {"formula": "CdS", "space_group": "F-43m", "lattice_lengths_A": [5.862, 5.862, 5.862], "face": "(111)A", "cells_in_the_ending": 4, "outer_planes_before_relaxing": "S, Cd₄ at 2.5 Å", "on_the_relaxed_bare_face": "each element's outermost atom lies at a depth of 0.0 Å for S and 1.5 Å for Cd", "note": "The lattice lengths are the unstrained crystal's, and the bare levels the strained film's.", "hse06_gap_eV": 2.11, "r2scan_rvv10_gap_without_spin_orbit_coupling_eV": 1.5, "spin_orbit_coupling_included": true, "bare_ionisation_energy_eV": 6.6, "bare_electron_affinity_eV": 4.49}, "fit": "8 cells of CdS(111)A on 2 of Ag₂BaSnSe₄(010), with [10-1] along [001], in 119.2 Å² and 208 atoms; the film is strained by +0.7% and −0.6% in the plane and −0.1% along its normal", "values": {"valence_offset_eV": -1.95, "conduction_offset_eV": -0.71, "work_of_separation_J_per_m2": 0.65, "shortest_distance_across_A": 2.5, "interface_dipole_eV": -0.41, "alignment": "staggered (type II), with the lower conduction edge in CdS and the higher valence edge in Ag₂BaSnSe₄"}, "standard_errors": {"valence_offset_eV": 0.2, "conduction_offset_eV": 0.2, "interface_dipole_eV": 0.2}, "definitions": {"valence_offset_eV": "The film's valence edge less the substrate's.", "conduction_offset_eV": "The film's conduction edge less the substrate's.", "work_of_separation_J_per_m2": "The energy to part the interface into two relaxed slabs, with the film still strained.", "shortest_distance_across_A": "The shortest distance between an atom of the substrate and one of the film.", "interface_dipole_eV": "How far joining raises the film's levels against the substrate's, from where a common vacuum level puts them.", "standard_errors": "Rough allowances for tied endings, a field in a slab, charge in r²SCAN's bands or a semimetal's gap on the k-mesh. They aren't statistical, and leave out the method's own error."}, "search": ["the learned potential PET-MAD, with D3's dispersion, relaxed 32 placings of 2 pairs of endings, and has a work of separation of 0.63 J/m² for this one", "Ag₂BaSnSe₄ ends, before relaxing and in one cell of its face, in Se₂, Ag₂BaSn at 1.5 Å, Se₂ at 3.0 Å", "CdS(111)A is made neutral by a partly filled outer plane, and ends, before relaxing and in 4 cells of its face, in S, Cd₄ at 2.5 Å"], "other_endings": ["in the same DFT with CdS ending in Cd₃, S₄ at 0.8 Å, which ranks 0.28 J/m² behind: valence offset −0.76 eV, conduction offset +0.48 eV, dipole +0.08 eV and work of separation 0.30 J/m², with a bare ionisation energy of 5.90 eV for CdS and Cd–Se nearest across (its joined cell's furthest atom, of Cd, moved 0.79 Å)"], "bonding": "shortest distance across 2.50 Å (S–Ag, the film's atom first); contacts within 1.17 times their covalent radii and 0.7 Å of both atoms' shortest: S–Ag 3.4 per nm² at 2.50–2.62 Å, Cd–Se 4.2 per nm² at 2.63–2.93 Å, Cd–Ag 0.8 per nm² at 3.11 Å, S–Ba 0.8 per nm² at 3.18 Å", "structure": {"cell_A": [[0.0, 8.349, 0.0], [-14.278, 0.0, 0.0], [0.0, 0.0, 60.48]], "symbols": "Se Se Ag Ag Ba Sn Se Se Se Se Ag Ag Ba Sn Se Se Se Se Ag Ag Ba Sn Se Se Se Se Ag Ag Ba Sn Se Se Se Se Ag Ag Ba Sn Se Se Se Se Ag Ag Ba Sn Se Se Se Se Ag Ag Ba Sn Se Se Se Se Ag Ag Ba Sn Se Se Se Se Ag Ag Ba Sn Se Se Se Se Ag Ag Ba Sn Se Se Se Se Ag Ag Ba Sn Se Se Se Se Ag Ag Ba Sn Se Se S S S Cd Cd Cd Cd S S S S Cd Cd Cd Cd S S S S Cd Cd Cd Cd S S S S Cd Cd Cd Cd S S S S Cd Cd Cd Cd S S S S Cd Cd Cd Cd S S S S Cd Cd Cd Cd S S S S Cd Cd Cd Cd S S S S Cd Cd Cd Cd S S S S Cd Cd Cd Cd S S S S Cd Cd Cd Cd S S S S Cd Cd Cd Cd S S S S Cd Cd Cd Cd S S S S Cd Cd Cd Cd S", "substrate_atoms": 96, "positions_from_the_learned_potential_A": [[-5.74, 6.73, 7.65], [-1.39, 1.61, 7.64], [-3.4, 1.45, 9.19], [-3.73, 6.89, 9.18], [-7.14, 4.17, 9.3], [-7.13, 0.0, 9.01], [-1.54, 6.92, 10.51], [-5.59, 1.43, 10.51], [-2.1, 2.71, 11.47], [-5.04, 5.64, 11.47], [-7.14, 5.67, 12.92], [-7.14, 2.68, 12.92], [-3.57, 0.0, 12.92], [-3.57, 4.17, 12.92], [-5.03, 2.72, 14.4], [-2.1, 5.63, 14.4], [-5.67, 6.9, 15.18], [-1.46, 1.45, 15.18], [-3.57, 1.49, 16.66], [-3.57, 6.86, 16.66], [-7.14, 4.17, 16.66], [-7.14, 0.0, 16.66], [-1.46, 6.9, 18.14], [-5.67, 1.45, 18.14], [-2.1, 2.72, 18.92], [-5.03, 5.63, 18.92], [-7.14, 5.67, 20.4], [-7.14, 2.68, 20.4], [-3.57, 0.0, 20.4], [-3.57, 4.17, 20.4], [-5.03, 2.72, 21.88], [-2.1, 5.63, 21.88], [-5.67, 6.9, 22.66], [-1.46, 1.45, 22.66], [-3.5, 1.53, 24.28], [-3.52, 6.82, 24.07], [-7.12, 4.14, 24.25], [-7.09, 0.04, 24.16], [-1.36, 6.84, 25.5], [-5.64, 1.41, 25.68], [-2.1, 2.67, 26.5], [-4.74, 5.43, 26.11], [-14.21, 5.98, 27.9], [-0.05, 2.32, 28.02], [-3.1, 8.05, 27.88], [-3.76, 4.02, 28.03], [-4.8, 2.03, 29.36], [-1.92, 5.14, 29.43], [-12.88, 6.73, 7.65], [-8.53, 1.61, 7.64], [-10.54, 1.45, 9.19], [-10.86, 6.89, 9.18], [-14.28, 4.17, 9.3], [-14.27, 0.0, 9.01], [-8.68, 6.92, 10.51], [-12.73, 1.43, 10.51], [-9.23, 2.71, 11.47], [-12.18, 5.64, 11.47], [0.0, 5.67, 12.92], [0.0, 2.68, 12.92], [-10.71, 0.0, 12.92], [-10.71, 4.17, 12.92], [-12.17, 2.72, 14.4], [-9.24, 5.63, 14.4], [-12.81, 6.9, 15.18], [-8.6, 1.45, 15.18], [-10.71, 1.49, 16.66], [-10.71, 6.86, 16.66], [0.0, 4.17, 16.66], [0.0, 0.0, 16.66], [-8.6, 6.9, 18.14], [-12.81, 1.45, 18.14], [-9.24, 2.72, 18.92], [-12.17, 5.63, 18.92], [0.0, 5.67, 20.4], [0.0, 2.68, 20.4], [-10.71, 0.0, 20.4], [-10.71, 4.17, 20.4], [-12.17, 2.72, 21.88], [-9.24, 5.63, 21.88], [-12.81, 6.9, 22.66], [-8.6, 1.45, 22.66], [-10.67, 1.44, 24.1], [-10.73, 6.71, 24.16], [-0.08, 4.15, 24.14], [-14.22, 0.05, 24.12], [-8.65, 7.02, 25.65], [-12.76, 1.63, 25.51], [-8.92, 2.78, 27.07], [-12.16, 5.54, 26.34], [-6.97, 6.31, 27.5], [-7.02, 3.65, 28.61], [-11.27, 0.11, 27.9], [-10.64, 4.4, 28.01], [-12.16, 2.98, 29.51], [-9.39, 6.2, 29.28], [-11.3, 0.22, 52.83], [-0.67, 2.34, 52.84], [-11.31, 4.48, 52.82], [-3.45, 6.52, 51.85], [-13.5, 4.03, 51.84], [-3.01, 2.35, 51.88], [-13.49, 0.65, 51.83], [-3.01, 6.52, 49.35], [-13.74, 4.44, 49.35], [-3.02, 2.34, 49.31], [-13.74, 0.24, 49.35], [-1.85, 0.27, 48.51], [-12.54, 6.51, 48.51], [-1.86, 4.41, 48.51], [-12.55, 2.34, 48.49], [-1.85, 0.24, 45.97], [-12.56, 6.51, 45.97], [-1.85, 4.42, 45.97], [-12.56, 2.33, 45.97], [-0.68, 2.33, 45.12], [-11.39, 0.24, 45.12], [-0.68, 6.51, 45.12], [-11.39, 4.42, 45.12], [-0.66, 2.33, 42.58], [-11.37, 0.24, 42.58], [-0.66, 6.51, 42.58], [-11.37, 4.42, 42.58], [-13.77, 4.42, 41.74], [-3.06, 6.51, 41.74], [-13.77, 0.24, 41.74], [-3.06, 2.33, 41.74], [-13.75, 4.42, 39.2], [-3.04, 6.51, 39.2], [-13.75, 0.24, 39.2], [-3.04, 2.33, 39.2], [-12.58, 6.51, 38.36], [-1.87, 0.24, 38.36], [-12.58, 2.33, 38.36], [-1.87, 4.42, 38.36], [-12.56, 6.51, 35.82], [-1.85, 0.24, 35.82], [-12.56, 2.33, 35.82], [-1.85, 4.42, 35.82], [-11.4, 0.24, 34.96], [-0.69, 2.34, 34.91], [-11.4, 4.42, 35.1], [-0.67, 6.5, 34.99], [-11.5, 0.27, 32.38], [-0.79, 2.26, 32.34], [-11.5, 4.53, 32.6], [-0.63, 6.41, 32.47], [-3.06, 6.21, 31.65], [-13.84, 4.31, 31.48], [-3.2, 2.31, 31.53], [-13.92, 0.15, 31.42], [-14.22, 8.31, 28.97], [-4.16, 4.39, 52.83], [-7.81, 6.51, 52.84], [-4.17, 0.3, 52.82], [-10.59, 2.35, 51.85], [-6.36, 8.21, 51.84], [-10.15, 6.52, 51.88], [-6.35, 4.82, 51.83], [-10.14, 2.34, 49.35], [-6.6, 0.26, 49.35], [-10.16, 6.51, 49.31], [-6.6, 4.41, 49.35], [-8.99, 4.44, 48.51], [-5.4, 2.34, 48.51], [-9.0, 0.24, 48.51], [-5.41, 6.51, 48.49], [-8.99, 4.42, 45.97], [-5.42, 2.33, 45.97], [-8.99, 0.24, 45.97], [-5.42, 6.51, 45.97], [-7.82, 6.51, 45.12], [-4.25, 4.42, 45.12], [-7.82, 2.33, 45.12], [-4.25, 0.24, 45.12], [-7.8, 6.51, 42.58], [-4.23, 4.42, 42.58], [-7.8, 2.33, 42.58], [-4.23, 0.24, 42.58], [-6.63, 0.24, 41.74], [-10.2, 2.33, 41.74], [-6.63, 4.42, 41.74], [-10.2, 6.51, 41.74], [-6.61, 0.24, 39.2], [-10.18, 2.33, 39.2], [-6.61, 4.42, 39.2], [-10.18, 6.51, 39.2], [-5.44, 2.33, 38.36], [-9.01, 4.42, 38.36], [-5.44, 6.51, 38.36], [-9.01, 0.24, 38.36], [-5.42, 2.33, 35.82], [-8.99, 4.42, 35.82], [-5.42, 6.51, 35.82], [-8.99, 0.24, 35.82], [-4.24, 4.42, 35.11], [-7.81, 6.5, 35.06], [-4.23, 0.24, 34.98], [-7.82, 2.35, 34.93], [-4.32, 4.28, 32.63], [-7.84, 6.63, 32.55], [-4.16, 0.06, 32.41], [-7.91, 2.48, 32.27], [-10.42, 2.45, 31.74], [-6.59, 0.36, 31.99], [-10.25, 6.52, 31.77], [-6.59, 4.63, 31.54], [-5.56, 5.64, 29.46]], "relaxed_positions_A": [[-5.74, 6.73, 7.65], [-1.39, 1.61, 7.64], [-3.4, 1.45, 9.19], [-3.73, 6.89, 9.18], [-7.14, 4.17, 9.3], [-7.13, 0.0, 9.01], [-1.54, 6.92, 10.51], [-5.59, 1.43, 10.51], [-2.1, 2.71, 11.47], [-5.04, 5.64, 11.47], [-7.14, 5.67, 12.92], [-7.14, 2.68, 12.92], [-3.57, 0.0, 12.92], [-3.57, 4.17, 12.92], [-5.03, 2.72, 14.4], [-2.1, 5.63, 14.4], [-5.67, 6.9, 15.18], [-1.46, 1.45, 15.18], [-3.57, 1.49, 16.66], [-3.57, 6.86, 16.66], [-7.14, 4.17, 16.66], [-7.14, 0.0, 16.66], [-1.46, 6.9, 18.14], [-5.67, 1.45, 18.14], [-2.1, 2.72, 18.92], [-5.03, 5.63, 18.92], [-7.14, 5.67, 20.4], [-7.14, 2.68, 20.4], [-3.57, 0.0, 20.4], [-3.57, 4.17, 20.4], [-5.03, 2.72, 21.88], [-2.1, 5.63, 21.88], [-5.67, 6.9, 22.66], [-1.46, 1.45, 22.66], [-3.49, 1.5, 24.28], [-3.5, 6.85, 24.04], [-7.14, 4.14, 24.23], [-7.09, 0.03, 24.15], [-1.35, 6.88, 25.5], [-5.64, 1.4, 25.69], [-2.08, 2.65, 26.5], [-4.68, 5.4, 26.06], [-14.22, 5.98, 27.87], [-0.03, 2.24, 27.98], [-3.15, 8.04, 27.85], [-3.74, 4.01, 28.01], [-4.79, 2.05, 29.37], [-1.9, 5.14, 29.43], [-12.88, 6.73, 7.65], [-8.53, 1.61, 7.64], [-10.54, 1.45, 9.19], [-10.86, 6.89, 9.18], [-14.28, 4.17, 9.3], [-14.27, 0.0, 9.01], [-8.68, 6.92, 10.51], [-12.73, 1.43, 10.51], [-9.23, 2.71, 11.47], [-12.18, 5.64, 11.47], [0.0, 5.67, 12.92], [0.0, 2.68, 12.92], [-10.71, 0.0, 12.92], [-10.71, 4.17, 12.92], [-12.17, 2.72, 14.4], [-9.24, 5.63, 14.4], [-12.81, 6.9, 15.18], [-8.6, 1.45, 15.18], [-10.71, 1.49, 16.66], [-10.71, 6.86, 16.66], [0.0, 4.17, 16.66], [0.0, 0.0, 16.66], [-8.6, 6.9, 18.14], [-12.81, 1.45, 18.14], [-9.24, 2.72, 18.92], [-12.17, 5.63, 18.92], [0.0, 5.67, 20.4], [0.0, 2.68, 20.4], [-10.71, 0.0, 20.4], [-10.71, 4.17, 20.4], [-12.17, 2.72, 21.88], [-9.24, 5.63, 21.88], [-12.81, 6.9, 22.66], [-8.6, 1.45, 22.66], [-10.68, 1.41, 24.09], [-10.73, 6.73, 24.15], [-0.1, 4.16, 24.14], [-14.2, 0.07, 24.11], [-8.63, 7.01, 25.64], [-12.75, 1.64, 25.51], [-8.9, 2.75, 27.11], [-12.16, 5.51, 26.35], [-6.86, 6.35, 27.42], [-7.0, 3.71, 28.56], [-11.24, 0.09, 27.86], [-10.63, 4.38, 28.01], [-12.16, 2.97, 29.5], [-9.4, 6.18, 29.3], [-11.31, 0.22, 52.84], [-0.68, 2.34, 52.85], [-11.32, 4.48, 52.84], [-3.46, 6.53, 51.86], [-13.51, 4.03, 51.85], [-3.02, 2.35, 51.9], [-13.5, 0.65, 51.85], [-3.01, 6.52, 49.36], [-13.75, 4.44, 49.36], [-3.03, 2.34, 49.33], [-13.74, 0.24, 49.36], [-1.86, 0.27, 48.53], [-12.54, 6.52, 48.53], [-1.87, 4.41, 48.53], [-12.56, 2.34, 48.51], [-1.86, 0.25, 45.98], [-12.57, 6.51, 45.98], [-1.86, 4.42, 45.98], [-12.57, 2.33, 45.98], [-0.69, 2.33, 45.14], [-11.4, 0.25, 45.14], [-0.69, 6.51, 45.14], [-11.4, 4.42, 45.14], [-0.67, 2.33, 42.6], [-11.38, 0.25, 42.6], [-0.67, 6.51, 42.6], [-11.38, 4.42, 42.6], [-13.78, 4.42, 41.76], [-3.07, 6.51, 41.76], [-13.78, 0.25, 41.76], [-3.07, 2.33, 41.76], [-13.76, 4.42, 39.22], [-3.05, 6.51, 39.22], [-13.76, 0.25, 39.22], [-3.05, 2.33, 39.22], [-12.59, 6.51, 38.38], [-1.88, 0.25, 38.38], [-12.59, 2.33, 38.38], [-1.88, 4.42, 38.38], [-12.57, 6.51, 35.84], [-1.86, 0.25, 35.84], [-12.57, 2.33, 35.84], [-1.86, 4.42, 35.84], [-11.41, 0.24, 34.97], [-0.7, 2.34, 34.91], [-11.41, 4.43, 35.11], [-0.68, 6.51, 35.0], [-11.5, 0.27, 32.4], [-0.79, 2.27, 32.34], [-11.52, 4.51, 32.62], [-0.66, 6.41, 32.49], [-3.09, 6.21, 31.61], [-13.86, 4.33, 31.47], [-3.2, 2.31, 31.53], [-13.92, 0.15, 31.45], [-14.2, 8.27, 29.0], [-4.17, 4.39, 52.84], [-7.82, 6.51, 52.85], [-4.18, 0.3, 52.84], [-10.6, 2.35, 51.86], [-6.37, 8.21, 51.85], [-10.16, 6.52, 51.9], [-6.36, 4.83, 51.85], [-10.15, 2.34, 49.36], [-6.61, 0.26, 49.36], [-10.17, 6.52, 49.33], [-6.61, 4.42, 49.36], [-9.0, 4.44, 48.53], [-5.41, 2.34, 48.53], [-9.0, 0.24, 48.53], [-5.42, 6.52, 48.51], [-9.0, 4.42, 45.98], [-5.43, 2.33, 45.98], [-9.0, 0.25, 45.98], [-5.43, 6.51, 45.98], [-7.83, 6.51, 45.14], [-4.26, 4.42, 45.14], [-7.83, 2.33, 45.14], [-4.26, 0.25, 45.14], [-7.81, 6.51, 42.6], [-4.24, 4.42, 42.6], [-7.81, 2.33, 42.6], [-4.24, 0.25, 42.6], [-6.64, 0.25, 41.76], [-10.21, 2.33, 41.76], [-6.64, 4.42, 41.76], [-10.21, 6.51, 41.76], [-6.62, 0.25, 39.22], [-10.19, 2.33, 39.22], [-6.62, 4.42, 39.22], [-10.19, 6.51, 39.22], [-5.45, 2.33, 38.38], [-9.02, 4.42, 38.38], [-5.45, 6.51, 38.38], [-9.02, 0.25, 38.38], [-5.43, 2.33, 35.84], [-9.0, 4.42, 35.84], [-5.43, 6.51, 35.84], [-9.0, 0.25, 35.84], [-4.25, 4.43, 35.1], [-7.82, 6.51, 35.06], [-4.24, 0.24, 34.98], [-7.83, 2.35, 34.91], [-4.34, 4.28, 32.63], [-7.85, 6.62, 32.55], [-4.17, 0.07, 32.42], [-7.91, 2.47, 32.26], [-10.43, 2.45, 31.69], [-6.59, 0.34, 31.92], [-10.29, 6.5, 31.75], [-6.61, 4.63, 31.51], [-5.57, 5.72, 29.46]], "largest_force_eV_per_A": 0.028}, "notes_on_the_results": {"warnings": ["CdS's bare levels, and so the dipole, are those of its partly filled plane, and may be far from a real surface's. So may the line-up, where the crystals hardly bond.", "In r²SCAN's narrower gaps the two crystals' bands overlap, so charge that passes between them may make the offsets too small.", "The joined cell has rearranged, moving an atom of Ag in Ag₂BaSnSe₄ by 1.2 Å and an atom of S in CdS by 1.7 Å, and another search could end elsewhere.", "Alone, the slab of CdS has rearranged, moving an atom of S by 2.5 Å. Its bare levels are that slab's, and the work is measured against it."]}, "run_times": ["structure search with the learned potential PET-MAD and D3 (208 atoms): 516 s on 16 vCPUs (AMD EPYC).", "r²SCAN+rVV10 potentials and edges of a bulk crystal in our DFT code, 2 runs (2 to 8 atoms): 8 to 13 s each on 16 vCPUs (AMD EPYC, Intel Xeon).", "HSE06 band edges of a bulk crystal in our DFT code, 2 runs (2 to 8 atoms): 7 to 16 s each on 16 vCPUs (AMD EPYC, Intel Xeon).", "r²SCAN+rVV10 relaxation of a slab in our DFT code, 5 runs (96 to 208 atoms): 82 to 950 s each on 16 vCPUs (AMD EPYC, Intel Xeon).", "r²SCAN+rVV10 single point of a slab in our DFT code, 2 runs (208 atoms): 265 to 303 s each on 60 vCPUs (AMD EPYC).", "r²SCAN+rVV10 single point of a slab in our DFT code, 3 runs (96 to 112 atoms): 111 to 192 s each on 16 vCPUs (AMD EPYC)."]}